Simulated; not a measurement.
{"material": "A monolayer of PbGeSe₂ (Ge and Se above, Pb and Se below), of SnS's type, with 180° walls", "series": ["180° walls in monolayers of SnS's type, with X and Se above, Pb and Se below: the element X changes", "180° walls in monolayers of SnS's type, with Ge and Se above, X and Se below: the element X changes", "180° walls in monolayers of SnS's type, with Ge and X above, Pb and X below: the element X changes"], "method": "Plane-wave PAW DFT in VASP, with static nuclei and no spin or spin–orbit coupling, for a free-standing layer. The layer's type of structure is assumed, and it may never have been made in that form. Stripes of the two polarities, with two uncharged walls along the first lattice vector, are relaxed in r²SCAN+rVV10, PBEsol and LDA, each on its own uniform layer's lattice, at 600 eV and 8×1 k-points in the wider cell. The starts aren't shaken, so a wall may be at a minimum or at the top of its barrier to motion, and no reconstruction was searched for. The FFT grids are set by hand, so that compared runs share them, and VASP warns wherever one is under its accurate size.", "definitions": "The layer has two puckered planes, in a rectangular cell of 4 atoms. Its polar shift is the metals' along x (armchair), against the chalcogens that they face across the layer. A wall's energy is half the stripes' over the uniform layer's in the same cell, per length, and is negative if stripes are preferred. It's a lone wall's only where the stripes reach nearly the whole uniform shift. Its width is twice the uniform shift over the steepest gradient between rows, and so can't be much under their spacing. This layer's rows alternate even with no walls, so for the width and the share each row's shift is scaled by its own uniform one. The share is then a mean over neighbouring rows.", "known_errors": ["These walls weren't checked against measurements. Their energy follows the depth of the polar well, which differs widely between the methods."], "walls that start on a row with an upper metal, in a period of 6 cells": {"energy_of_a_wall_meV_per_A": {"r²SCAN+rVV10": 70.46, "PBEsol": 36.8, "LDA": 34.8}, "share_of_the_uniform_shift_that_the_stripes_reach": {"r²SCAN+rVV10": 0.9, "PBEsol": 0.9, "LDA": 0.87}, "r²SCAN+rVV10": {"distance_between_walls_A": 12.3, "polar_shift_of_each_row_A": [0.0, 0.181, 0.419, 0.258, 0.419, 0.181, 0.0, -0.181, -0.419, -0.258, -0.419, -0.181], "polar_shifts_of_the_first_two_rows_with_no_walls_A": [0.367, 0.391]}}, "walls that start on a row with an upper metal, in a period of 10 cells": {"energy_of_a_wall_meV_per_A": {"r²SCAN+rVV10": 72.02, "PBEsol": 37.79, "LDA": 35.88}, "width_A": {"r²SCAN+rVV10": 6.2, "PBEsol": 6.4, "LDA": 6.5}, "share_of_the_uniform_shift_that_the_stripes_reach": {"r²SCAN+rVV10": 0.97, "PBEsol": 0.95, "LDA": 0.95}, "r²SCAN+rVV10": {"distance_between_walls_A": 20.4, "polar_shift_of_each_row_A": [0.0, 0.2, 0.425, 0.333, 0.366, 0.371, 0.366, 0.333, 0.425, 0.2, 0.0, -0.2, -0.425, -0.333, -0.366, -0.371, -0.366, -0.333, -0.425, -0.2], "polar_shifts_of_the_first_two_rows_with_no_walls_A": [0.366, 0.392]}}, "walls that start between two rows, in a period of 6 cells": {"they_relax_to_another_form": {"change": "The whole layer's shift turns partly along y.", "its_energy_over_the_uniform_layer's_meV_per_cell": {"PBEsol": 47.3, "LDA": 43.6}}, "it_ends": {"r²SCAN+rVV10": "on a row with a lower metal"}, "energy_of_a_wall_meV_per_A": {"r²SCAN+rVV10": 61.36}, "share_of_the_uniform_shift_that_the_stripes_reach": {"r²SCAN+rVV10": 0.86}, "r²SCAN+rVV10": {"distance_between_walls_A": 12.3, "polar_shift_of_each_row_A": [-0.378, 0.004, 0.385, 0.275, 0.359, 0.275, 0.378, -0.004, -0.385, -0.275, -0.359, -0.275], "polar_shifts_of_the_first_two_rows_with_no_walls_A": [0.367, 0.391]}}, "walls that start between two rows, in a period of 10 cells": {"it_ends": {"r²SCAN+rVV10": "on a row with a lower metal"}, "energy_of_a_wall_meV_per_A": {"r²SCAN+rVV10": 62.48, "PBEsol": 35.95, "LDA": 34.75}, "width_A": {"r²SCAN+rVV10": 3.8, "PBEsol": 4.0, "LDA": 4.3}, "share_of_the_uniform_shift_that_the_stripes_reach": {"r²SCAN+rVV10": 0.96, "PBEsol": 0.94, "LDA": 0.94}, "r²SCAN+rVV10": {"distance_between_walls_A": 20.4, "polar_shift_of_each_row_A": [-0.387, 0.004, 0.392, 0.31, 0.365, 0.363, 0.361, 0.364, 0.366, 0.313, 0.387, -0.004, -0.392, -0.31, -0.365, -0.363, -0.361, -0.364, -0.366, -0.313], "polar_shifts_of_the_first_two_rows_with_no_walls_A": [0.366, 0.392]}}, "walls that start on a row with a lower metal, in a period of 6 cells": {"energy_of_a_wall_meV_per_A": {"r²SCAN+rVV10": 61.35, "PBEsol": 35.0, "LDA": 33.73}, "share_of_the_uniform_shift_that_the_stripes_reach": {"r²SCAN+rVV10": 0.85, "PBEsol": 0.86, "LDA": 0.85}, "r²SCAN+rVV10": {"distance_between_walls_A": 12.3, "polar_shift_of_each_row_A": [-0.381, 0.0, 0.381, 0.273, 0.358, 0.273, 0.381, 0.0, -0.381, -0.273, -0.358, -0.273], "polar_shifts_of_the_first_two_rows_with_no_walls_A": [0.367, 0.391]}}, "walls that start on a row with a lower metal, in a period of 10 cells": {"energy_of_a_wall_meV_per_A": {"r²SCAN+rVV10": 62.47, "PBEsol": 35.97, "LDA": 34.78}, "width_A": {"r²SCAN+rVV10": 3.8, "PBEsol": 4.5, "LDA": 4.7}, "share_of_the_uniform_shift_that_the_stripes_reach": {"r²SCAN+rVV10": 0.96, "PBEsol": 0.95, "LDA": 0.94}, "r²SCAN+rVV10": {"distance_between_walls_A": 20.4, "polar_shift_of_each_row_A": [-0.391, 0.0, 0.391, 0.311, 0.365, 0.365, 0.364, 0.365, 0.365, 0.311, 0.391, 0.0, -0.391, -0.311, -0.365, -0.365, -0.364, -0.365, -0.365, -0.311], "polar_shifts_of_the_first_two_rows_with_no_walls_A": [0.366, 0.392]}}, "lower_wall_in_the_wider_stripes": {"r²SCAN+rVV10": "on a row with a lower metal", "PBEsol": "too close to tell", "LDA": "too close to tell"}, "methods_agree_on_its_energy's_sign": "yes", "r²SCAN+rVV10_structure_of_the_wider_stripes_with_walls_on_a_row_with_a_lower_metal": {"cell_A": [[4.4945, 0.0, 0.0], [0.0, 40.8768, 0.0], [0.0, 0.0, 17.0]], "fractional_positions": {"Ge": "0.9447 0.9999 0.5795; 0.1462 0.1001 0.5795; 0.1470 0.2009 0.5787; 0.1481 0.3000 0.5767; 0.1470 0.3991 0.5787; 0.1462 0.4999 0.5795; 0.9447 0.6001 0.5795; 0.9439 0.7009 0.5787; 0.9428 0.8000 0.5767; 0.9439 0.8991 0.5787", "Pb": "0.5455 0.0500 0.4250; 0.5905 0.1502 0.4206; 0.6071 0.2500 0.4173; 0.6071 0.3500 0.4173; 0.5905 0.4498 0.4206; 0.5455 0.5500 0.4250; 0.5004 0.6502 0.4206; 0.4838 0.7500 0.4173; 0.4838 0.8500 0.4173; 0.5004 0.9498 0.4206", "Se": "0.5455 0.0500 0.5862; 0.0318 0.9999 0.4335; 0.5213 0.1510 0.5820; 0.0591 0.1001 0.4335; 0.5259 0.2505 0.5788; 0.0658 0.1999 0.4313; 0.5259 0.3495 0.5788; 0.0672 0.3000 0.4291; 0.5213 0.4490 0.5820; 0.0658 0.4001 0.4313; 0.5455 0.5500 0.5862; 0.0591 0.4999 0.4335; 0.5696 0.6510 0.5820; 0.0318 0.6001 0.4335; 0.5650 0.7505 0.5788; 0.0251 0.6999 0.4313; 0.5650 0.8495 0.5788; 0.0237 0.8000 0.4291; 0.5696 0.9490 0.5820; 0.0251 0.9001 0.4313"}}, "run_times": ["r²SCAN+rVV10 relaxation in VASP, 3 runs (4 atoms): 479 to 734 s each on 16 vCPUs (AMD EPYC).", "r²SCAN+rVV10 relaxation in VASP, 17 runs (24 to 40 atoms): 1,017 to 11,631 s each on 32 vCPUs (AMD EPYC, Intel Xeon).", "PBEsol relaxation in VASP, 2 runs (4 atoms): 200 to 751 s each on 8 vCPUs (AMD EPYC).", "PBEsol relaxation in VASP (4 atoms): 309 s on 16 vCPUs (Intel Xeon).", "PBEsol relaxation in VASP, 15 runs (24 to 40 atoms): 318 to 4,008 s each on 32 vCPUs (AMD EPYC, Intel Xeon).", "LDA relaxation in VASP, 2 runs (4 atoms): 214 to 874 s each on 8 vCPUs (AMD EPYC, Intel Xeon).", "LDA relaxation in VASP (4 atoms): 664 s on 16 vCPUs (AMD EPYC).", "LDA relaxation in VASP, 16 runs (24 to 40 atoms): 348 to 3,766 s each on 32 vCPUs (AMD EPYC, Intel Xeon)."]}